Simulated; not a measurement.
{"series": "Wet etching by H₃O⁺ (hydrolysis), with 2 further water molecules: Si–OSiH₃, with OH or CH₃ on the centre", "what_changes": "the number of CH₃ groups on the centre", "about": "These values are gathered from the members' own records, and the series may have further members that aren't given here. A pair of members is compared in the methods that have both. The methods disagree on it if two put it in opposite orders, each by more than any stated margin, and it's otherwise too close to tell if one is within that margin. Signs are counted likewise. A percentage is null where the mean size is within the margin. Agreement between methods doesn't show that they're right.", "quantities": [{"quantity": "the free-energy barrier at 25 °C, in kJ/mol, as the largest rise from the separate reactants, their complex or an intermediate", "methods_and_checks": ["Each cluster is a free molecule, whose name gives the bond that breaks after a dash, or as atoms 1 and 2 of its SMILES, and one step's rate isn't a film's etch rate. The functionals' values are def2-TZVPD single points by PySCF 2.15.1, in SMD water unless another continuum is named, on B3LYP-D4's structures, which a learned potential proposed, and with B3LYP-D4's vibrations. Any CCSD(T) is Psi4 1.11's DLPNO, with MP2's correction to the basis limit and ωB97M-V's solvation. The separate reactants are the cluster alone, and the etchant with its waters, each at 1 mol/L but for water, which is pure. Every method's barrier is along the path whose top is the lowest found by ωB97M-V, though it may start from a minimum beside that path, and every method's highest free energy is on that same path, which needn't be the lowest by the other methods. These calculations missed their check against measurements. ωB97M-V's barriers are 13 kJ/mol (17%) off on average for molecules in water, and order 49 of 53 clearly different pairs rightly, but its differences are about as far off as the measured ones are large. Against films' etch rates it's 27 kJ/mol (30%) off for Si, Ge and their compounds, and 44 (54%) too low for metals' oxides. It orders only 24 of 35 clear pairs of films rightly, and wrongly makes nitride faster than silica in dilute HF, and Ge slower than Si in H₂O₂.", "H₃O⁺ has to stay beside the bond, and one of its own few waters attacks, so its barrier is probably higher than in a bath. ", "Water's own path also runs in such a bath, so a barrier above water's doesn't mean that this etchant slows the step."], "members": [{"member": "Si(OH)₃–OSiH₃", "note": "Associative.", "PBE0-D3(BJ)": 82.0, "r²SCAN-D4": 79.3, "LC-ωPBE-D3(BJ)": 82.0, "CCSD(T)": 85.8, "ωB97M-V in C-PCM": 75.4}, {"member": "Si(CH₃)(OH)₂–OSiH₃", "note": "Associative.", "PBE0-D3(BJ)": 88.5, "r²SCAN-D4": 87.4, "LC-ωPBE-D3(BJ)": 89.8, "CCSD(T)": 92.3, "ωB97M-V in C-PCM": 81.1}]}, {"quantity": "the path's highest free energy above the separate reactants at 25 °C, in kJ/mol", "methods_and_checks": ["Each cluster is a free molecule, whose name gives the bond that breaks after a dash, or as atoms 1 and 2 of its SMILES, and one step's rate isn't a film's etch rate. The functionals' values are def2-TZVPD single points by PySCF 2.15.1, in SMD water unless another continuum is named, on B3LYP-D4's structures, which a learned potential proposed, and with B3LYP-D4's vibrations. Any CCSD(T) is Psi4 1.11's DLPNO, with MP2's correction to the basis limit and ωB97M-V's solvation. The separate reactants are the cluster alone, and the etchant with its waters, each at 1 mol/L but for water, which is pure. Every method's barrier is along the path whose top is the lowest found by ωB97M-V, though it may start from a minimum beside that path, and every method's highest free energy is on that same path, which needn't be the lowest by the other methods. These calculations missed their check against measurements. ωB97M-V's barriers are 13 kJ/mol (17%) off on average for molecules in water, and order 49 of 53 clearly different pairs rightly, but its differences are about as far off as the measured ones are large. Against films' etch rates it's 27 kJ/mol (30%) off for Si, Ge and their compounds, and 44 (54%) too low for metals' oxides. It orders only 24 of 35 clear pairs of films rightly, and wrongly makes nitride faster than silica in dilute HF, and Ge slower than Si in H₂O₂.", "H₃O⁺ has to stay beside the bond, and one of its own few waters attacks, so its barrier is probably higher than in a bath. ", "Water's own path also runs in such a bath, so a barrier above water's doesn't mean that this etchant slows the step."], "members": [{"member": "Si(OH)₃–OSiH₃", "PBE0-D3(BJ)": 82.0, "r²SCAN-D4": 79.3, "LC-ωPBE-D3(BJ)": 82.0, "CCSD(T)": 85.8, "ωB97M-V in C-PCM": 75.4}, {"member": "Si(CH₃)(OH)₂–OSiH₃", "PBE0-D3(BJ)": 88.5, "r²SCAN-D4": 87.4, "LC-ωPBE-D3(BJ)": 89.8, "CCSD(T)": 92.3, "ωB97M-V in C-PCM": 81.1}]}]}